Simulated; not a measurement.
{"material": "Fm-3m Ca(100) on I4₁/a BaWO₄(001)", "family": "metals on semiconductors and insulators", "design": {"substrate": "BaWO4", "film": "Ca", "fit": 1}, "method": "One abrupt interface between two stoichiometric slabs in vacuum, at 0 K, with the film strained to the substrate. Indices are on the axes of each space group's standard setting. Each crystal was relaxed beforehand in r²SCAN+rVV10 in VASP. The learned potential PET-MAD ranked its faces and endings, and with D3 chose the arrangement, and but for magnetic metals and some other magnets set the film's thinning and inner displacements and each slab's far face, which DFT holds as they are. r²SCAN+rVV10 in our DFT code (PAW, 480 eV, dipole correction) relaxed up to 6 Å on each side of the interface, and the same atoms of each slab alone, for up to three pairs of endings. The values are those of the pair with the highest work of separation less the cost of its two cuts, which is the potential's less what the bare slabs gain in DFT. Band edges are those of the unstrained bulk crystals in HSE06, plus any spin–orbit shift from r²SCAN in VASP, lined up by the atoms' potentials in each slab's middle, and followed to the interface along any field there.", "check_against_measurements": {"summary": "The barriers were compared with published measurements on 249 pairs, whatever face was measured and with a pair's two barriers related by its measured gap, and were 0.45 eV off for electrons and 0.53 for holes (root mean square), with the largest misses on wide gaps. Their differences between two substrates under one metal beat predicting none, though for electrons only narrowly without the gaps of over 5 eV, but those between two metals on one substrate didn't: they were 0.44 eV off against 0.38, though 70% of those measured at 0.2 eV or more had the right sign. The works were compared with those of 62 pairs, mostly from liquid drops on ceramics or glass and then raised by 28% (the median by which the solid metals' calculated surface energies exceed their liquids' measured surface tensions), and were 0.76 J/m² too high on average, most of all on nitrides, SiC and diamond, and their differences were worse than predicting none (1.04 against 0.54 J/m²). The dipole is unchecked. Where two metals' barriers were calculated to differ by 0.65 eV or more, the measured difference was typically a third of that, so a ranking of metals is the calculation's, and may not hold in real contacts. The 25 electron barriers that were calculated at 0.6 eV or less, with 1.5 eV or more for holes, were 0.5 eV too low on average. About a fifth of the library was added after this comparison: most of its magnets, ordered alloys and semimetals, every crystal of over 24 atoms, and those with Pr, Nd or a noble gas. Eleven electron barriers with those metals, seven of them Cr's, were then 0.77 eV off, or 0.43 without Cr on BN, which was 2.2 eV too low. Three more were stopped unfinished.", "properties": {"electron barrier": {"bar": "missed, with an error in a change of substrate of 0.63 eV, against a bar of 0.40 and 1.31 for predicting no change", "least_change_taken_as_resolved": "0.65 eV"}, "hole barrier": {"bar": "missed, with an error in a change of substrate of 0.80 eV, against a bar of 0.40 and 1.71 for predicting no change", "least_change_taken_as_resolved": "0.8 eV"}}, "failed": {"a barrier's change between two metals on one substrate": "an error of 0.44 eV, against a bar of 0.40 and 0.38 for predicting no change", "work of separation": "an error in a change of 1.04 J/m², against a bar of 0.45 and 0.54 for predicting no change"}}, "known_limit": "Against measurements of liquid metals on crystals with a gap, this method's works of separation did worse than predicting no change. They are those of ideal, clean faces, and can be many times the measured ones, above all on diamond, SiC and nitrides. Our DFT code often warns that a k-mesh, which is shifted off Γ, lacks the crystal's symmetry. For 107 bulk crystals with that warning, the HSE06 gaps were within 0.1 eV of VASP's. Its effect on the slabs is untested.", "warnings": ["Nothing tests how far the two crystals would react in time, or whether this interface could be grown. Other faces, endings or oxygen contents can give very different values."], "caution": "Some of these results are doubtful; see the notes after them.", "substrate": {"formula": "BaWO4", "space_group": "I4_1/a", "lattice_lengths_A": [5.609, 5.609, 12.56], "face": "(001)", "cells_in_the_ending": 1, "outer_planes_before_relaxing": "O₂, BaW at 1.0 Å, O₂ at 2.0 Å", "on_the_relaxed_bare_face": "each element's outermost atom lies at a depth of 0.0 Å for O, 0.9 Å for Ba and 1.0 Å for W", "hse06_gap_eV": 6.22, "r2scan_rvv10_gap_without_spin_orbit_coupling_eV": 5.19, "spin_orbit_coupling_included": true, "bare_ionisation_energy_eV": 8.03, "bare_electron_affinity_eV": 1.81}, "film": {"formula": "Ca", "space_group": "Fm-3m", "lattice_lengths_A": [5.555, 5.555, 5.555], "face": "(100)", "cells_in_the_ending": 1, "outer_planes_before_relaxing": "Ca, Ca at 2.8 Å", "note": "The lattice lengths are the unstrained crystal's, and the bare levels the strained film's.", "bare_work_function_eV": 2.87}, "fit": "2 cells of Ca(100) on 1 of BaWO₄(001), with [010] along [100], in 31.5 Å² and 46 atoms; the film is strained by +1.0% and +1.0% in the plane and −1.4% along its normal", "values": {"electron_barrier_eV": 0.65, "hole_barrier_eV": 5.56, "work_of_separation_J_per_m2": 1.24, "shortest_distance_across_A": 2.29, "interface_dipole_eV": 0.4}, "standard_errors": {}, "definitions": {"electron_barrier_eV": "The substrate's conduction edge less the Fermi level.", "hole_barrier_eV": "The Fermi level less the substrate's valence edge.", "work_of_separation_J_per_m2": "The energy to part the interface into two relaxed slabs, with the film still strained.", "shortest_distance_across_A": "The shortest distance between an atom of the substrate and one of the film.", "interface_dipole_eV": "How far joining raises the film's levels against the substrate's, from where a common vacuum level puts them."}, "search": ["the learned potential PET-MAD, with D3's dispersion, relaxed 32 placings, and has a work of separation of 1.18 J/m² for this one", "BaWO₄ ends, before relaxing and in one cell of its face, in O₂, BaW at 1.0 Å, O₂ at 2.0 Å"], "other_endings": [], "bonding": "shortest distance across 2.29 Å (Ca–O, the film's atom first); contacts within 1.17 times their covalent radii and 0.7 Å of both atoms' shortest: Ca–O 19.1 per nm² at 2.29–2.38 Å", "structure": {"cell_A": [[5.609, 0.0, 0.0], [0.0, 5.609, 0.0], [0.0, 0.0, 44.8]], "symbols": "O O Ba W O O O O Ba W O O O O Ba W O O O O Ba W O O O O Ba W O O O O Ba W O O Ca Ca Ca Ca Ca Ca Ca Ca Ca Ca", "substrate_atoms": 36, "positions_from_the_learned_potential_A": [[1.21, 3.6, 7.27], [4.38, 2.01, 7.27], [2.81, 5.61, 8.19], [5.61, 2.8, 8.27], [4.8, 4.11, 9.22], [0.81, 1.49, 9.21], [3.53, 1.51, 10.34], [2.08, 4.1, 10.34], [0.0, 0.0, 11.33], [2.81, 2.8, 11.33], [1.51, 2.09, 12.33], [4.1, 3.52, 12.33], [4.1, 0.72, 13.47], [1.51, 4.89, 13.47], [0.0, 2.8, 14.47], [2.8, 0.0, 14.47], [2.09, 1.3, 15.47], [3.52, 4.31, 15.47], [0.72, 4.31, 16.61], [4.89, 1.3, 16.61], [2.8, 2.8, 17.61], [0.0, 0.0, 17.61], [4.31, 4.89, 18.61], [1.3, 0.72, 18.61], [1.3, 3.52, 19.75], [4.31, 2.09, 19.75], [2.8, 0.0, 20.75], [5.61, 2.81, 20.71], [4.94, 4.12, 21.72], [0.68, 1.49, 21.72], [3.29, 1.5, 23.21], [2.4, 4.2, 23.31], [5.59, 0.01, 23.75], [2.83, 2.79, 24.37], [1.71, 1.77, 25.48], [3.86, 3.87, 25.56], [5.59, 2.82, 37.53], [5.58, 0.01, 34.89], [5.58, 2.82, 32.18], [5.59, 0.02, 29.44], [5.57, 2.8, 26.56], [2.78, 0.01, 37.53], [2.78, 2.82, 34.89], [2.78, 0.02, 32.18], [2.78, 2.82, 29.45], [2.79, 0.02, 26.58]], "relaxed_positions_A": [[1.21, 3.6, 7.27], [4.38, 2.01, 7.27], [2.81, 5.61, 8.19], [5.61, 2.8, 8.27], [4.8, 4.11, 9.22], [0.81, 1.49, 9.21], [3.53, 1.51, 10.34], [2.08, 4.1, 10.34], [0.0, 0.0, 11.33], [2.81, 2.8, 11.33], [1.51, 2.09, 12.33], [4.1, 3.52, 12.33], [4.1, 0.72, 13.47], [1.51, 4.89, 13.47], [0.0, 2.8, 14.47], [2.8, 0.0, 14.47], [2.09, 1.3, 15.47], [3.52, 4.31, 15.47], [0.72, 4.31, 16.61], [4.89, 1.3, 16.61], [2.8, 2.8, 17.61], [0.0, 0.0, 17.61], [4.31, 4.89, 18.61], [1.3, 0.72, 18.61], [1.3, 3.52, 19.75], [4.31, 2.09, 19.75], [2.81, 0.1, 20.85], [5.59, 2.84, 20.73], [4.95, 4.21, 21.68], [0.68, 1.55, 21.74], [3.4, 1.75, 23.04], [2.99, 4.43, 24.16], [5.45, 0.09, 23.79], [2.9, 2.62, 24.55], [1.57, 1.47, 25.23], [3.22, 3.11, 26.48], [5.6, 2.69, 36.98], [5.59, -0.11, 34.34], [5.59, 2.7, 31.62], [5.58, -0.14, 29.08], [5.47, 2.54, 26.47], [2.8, -0.11, 36.98], [2.79, 2.7, 34.34], [2.79, -0.11, 31.62], [2.8, 2.71, 28.74], [2.69, -0.27, 26.35]], "largest_force_eV_per_A": 0.036}, "notes_on_the_results": {"warnings": ["The joined cell has rearranged, moving an atom of O in BaWO₄ by 1.9 Å, and another search could end elsewhere."]}, "run_times": ["structure search with the learned potential PET-MAD and D3 (46 atoms): 126 s on 16 vCPUs (AMD EPYC).", "r²SCAN+rVV10 potentials and edges of a bulk crystal in our DFT code (12 atoms): 6 s on 16 vCPUs (AMD EPYC).", "HSE06 band edges of a bulk crystal in our DFT code (12 atoms): 25 s on 16 vCPUs (Intel Xeon).", "r²SCAN+rVV10 relaxation of a slab in our DFT code, 2 runs (36 to 46 atoms): 55 to 354 s each on 16 vCPUs (AMD EPYC).", "r²SCAN+rVV10 single point of a slab in our DFT code, 2 runs (36 to 46 atoms): 45 to 47 s each on 16 vCPUs (AMD EPYC).", "r²SCAN+rVV10 relaxation of a slab in our DFT code (10 atoms): 21 s on 16 vCPUs (AMD EPYC).", "r²SCAN+rVV10 single point of a slab in our DFT code (10 atoms): 25 s on 16 vCPUs (AMD EPYC)."]}